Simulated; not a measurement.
{"material": "F-43m CdSe(110) on I4₁/amd CaCrO₄(101)", "family": "junctions of semiconductors and insulators", "design": {"substrate": "CaCrO4", "film": "CdSe F-43m", "fit": 1}, "method": "One abrupt interface between two stoichiometric slabs in vacuum, at 0 K, with the film strained to the substrate. Indices are on the axes of each space group's standard setting. Each crystal was relaxed beforehand in r²SCAN+rVV10 in VASP. The learned potential PET-MAD ranked its faces and endings, and with D3 chose the arrangement, and but for magnetic metals and some other magnets set the film's thinning and inner displacements and each slab's far face, which DFT holds as they are. r²SCAN+rVV10 in our DFT code (PAW, 480 eV, dipole correction) relaxed up to 6 Å on each side of the interface, and the same atoms of each slab alone, for up to three pairs of endings. The values are those of the pair with the highest work of separation less the cost of its two cuts, which is the potential's less what the bare slabs gain in DFT. Band edges are those of the unstrained bulk crystals in HSE06, plus any spin–orbit shift from r²SCAN in VASP, lined up by the atoms' potentials in each slab's middle, and followed to the interface along any field there.", "check_against_measurements": {"summary": "The valence offsets were compared with published measurements on 103 pairs, whatever face was measured, and the conduction offsets on 40, many of them derived from measured gaps. They were 0.91 and 0.93 eV off (root mean square). Half of the valence offsets were within 0.38 eV, but 19 missed by over 1 eV, and the worst by 3.9 eV. Sorted afterwards, those with a face that is said to be made neutral by a partly filled plane, or with a warning of a field, did no better than predicting no change, and those with a gap of over 6 eV were about 1.2 eV off. The work and the dipole are unchecked. About a fifth of the library was added after this comparison: most of its magnets, ordered alloys and semimetals, every crystal of over 24 atoms, and those with Pr, Nd or a noble gas.", "properties": {"valence offset": {"bar": "missed, with a mean error in a change of 0.92 eV, against a bar of 0.35 and 1.76 for predicting no change", "least_change_taken_as_resolved": "0.95 eV"}, "conduction offset": {"bar": "missed, with a mean error in a change of 0.70 eV, against a bar of 0.35 and 1.42 for predicting no change", "least_change_taken_as_resolved": "0.95 eV"}}}, "known_limit": "Our DFT code often warns that a k-mesh, which is shifted off Γ, lacks the crystal's symmetry. For 107 bulk crystals with that warning, the HSE06 gaps were within 0.1 eV of VASP's. Its effect on the slabs is untested.", "warnings": ["Nothing tests how far the two crystals would react in time, or whether this interface could be grown. Other faces, endings or oxygen contents can give very different values."], "substrate": {"formula": "CaCrO4", "space_group": "I4_1/amd", "lattice_lengths_A": [7.217, 7.217, 6.256], "face": "(101)", "cells_in_the_ending": 1, "outer_planes_before_relaxing": "Ca, O₂ at 0.4 Å, O at 0.7 Å, CrO at 1.1 Å", "on_the_relaxed_bare_face": "each element's outermost atom lies at a depth of 0.0 Å for O, 0.0 Å for Ca and 0.7 Å for Cr", "hse06_gap_eV": 3.56, "r2scan_rvv10_gap_without_spin_orbit_coupling_eV": 2.47, "spin_orbit_coupling_included": false, "bare_ionisation_energy_eV": 6.81, "bare_electron_affinity_eV": 3.25}, "film": {"formula": "CdSe", "space_group": "F-43m", "lattice_lengths_A": [6.111, 6.111, 6.111], "face": "(110)", "cells_in_the_ending": 1, "outer_planes_before_relaxing": "CdSe, CdSe at 2.2 Å", "on_the_relaxed_bare_face": "each element's outermost atom lies at a depth of 0.0 Å for Se and 0.7 Å for Cd", "note": "The lattice lengths are the unstrained crystal's, and the bare levels the strained film's.", "hse06_gap_eV": 1.39, "r2scan_rvv10_gap_without_spin_orbit_coupling_eV": 1.01, "spin_orbit_coupling_included": true, "bare_ionisation_energy_eV": 6.14, "bare_electron_affinity_eV": 4.75}, "fit": "4 cells of CdSe(110) on 3 of CaCrO₄(101), with [001] along [1-1-1], in 103.4 Å² and 232 atoms; the film is strained by +2.3% and −4.3% in the plane and +1.3% along its normal", "values": {"valence_offset_eV": 1.73, "conduction_offset_eV": -0.43, "work_of_separation_J_per_m2": 0.32, "shortest_distance_across_A": 2.31, "interface_dipole_eV": 1.07, "alignment": "straddling (type I), with the lower conduction edge in CdSe and the higher valence edge in CdSe"}, "standard_errors": {}, "definitions": {"valence_offset_eV": "The film's valence edge less the substrate's.", "conduction_offset_eV": "The film's conduction edge less the substrate's.", "work_of_separation_J_per_m2": "The energy to part the interface into two relaxed slabs, with the film still strained.", "shortest_distance_across_A": "The shortest distance between an atom of the substrate and one of the film.", "interface_dipole_eV": "How far joining raises the film's levels against the substrate's, from where a common vacuum level puts them."}, "search": ["the learned potential PET-MAD, with D3's dispersion, relaxed 32 placings of 2 pairs of endings, and has a work of separation of 0.37 J/m² for this one", "CaCrO₄ ends, before relaxing and in one cell of its face, in Ca, O₂ at 0.4 Å, O at 0.7 Å, CrO at 1.1 Å", "CdSe ends, before relaxing and in one cell of its face, in CdSe, CdSe at 2.2 Å"], "other_endings": ["in the same DFT with CaCrO₄ ending in O, CrO at 1.7 Å, O₂ at 2.4 Å, Ca at 2.8 Å, which ranks 0.17 J/m² behind: valence offset +2.98 eV, conduction offset +0.81 eV, dipole −0.61 eV and work of separation 0.21 J/m², with a bare ionisation energy of 9.73 eV for CaCrO₄ and Cd–O nearest across (its joined cell's furthest atom, of O, moved 0.99 Å; less sure, for charge in r²SCAN's own bands)"], "bonding": "shortest distance across 2.31 Å (Cd–O, the film's atom first); contacts within 1.17 times their covalent radii and 0.7 Å of both atoms' shortest: Cd–O 1.9 per nm² at 2.31–2.34 Å, Se–Ca 2.9 per nm² at 2.85–3.27 Å", "structure": {"cell_A": [[5.986, 0.0, 0.0], [-1.082, 17.275, 0.0], [0.0, 0.0, 56.0]], "symbols": "Ca O O O O Cr Cr O O O O Ca Ca O O O O Cr Cr O O O O Ca Ca O O O O Cr Cr O O O O Ca Ca O O O O Cr Cr O O O O Ca Ca O O O O Cr Cr O O O O Ca Ca O O O O Cr Cr O O O O Ca Ca O O O O Cr Cr O O O O Ca Ca O O O O Cr Cr O O O O Ca Ca O O O O Cr Cr O O O O Ca Ca O O O O Cr Cr O O O O Ca Ca O O O O Cr Cr O O O O Ca Ca O O O O Cr Cr O O O O Ca Cd Se Cd Se Cd Se Cd Se Cd Se Cd Se Cd Se Cd Se Cd Se Cd Se Cd Se Cd Se Cd Se Cd Se Cd Se Cd Se Cd Se Cd Se Cd Se Cd Se Cd Se Cd Se Cd Se Cd Se Cd Se Cd Se Cd Se Cd Se Cd Se Cd Se Cd Se Cd Se Cd Se Cd Se Cd Se Cd Se Cd Se Cd Se Cd Se Cd Se Cd Se Cd Se Cd Se Cd Se", "substrate_atoms": 144, "positions_from_the_learned_potential_A": [[0.83, 0.63, 7.19], [5.14, 2.22, 7.17], [3.52, 4.34, 7.16], [0.61, 5.0, 7.68], [2.55, 1.91, 7.83], [3.87, 2.92, 7.9], [0.82, 5.15, 9.28], [0.51, 0.39, 9.41], [4.13, 3.13, 9.51], [3.86, 0.03, 10.01], [1.08, 3.7, 10.0], [2.23, 1.68, 10.39], [5.16, 3.9, 11.56], [3.5, 5.53, 11.99], [0.29, 1.86, 11.99], [3.28, 2.48, 12.32], [0.87, 5.18, 12.66], [0.55, 0.42, 12.76], [3.55, 2.68, 13.94], [4.86, 3.67, 14.03], [0.81, 0.62, 14.38], [2.23, 3.33, 14.7], [3.81, 1.24, 14.7], [0.55, 4.94, 15.12], [1.91, 1.44, 16.3], [0.24, 3.06, 16.72], [4.64, 5.15, 16.72], [0.01, 0.01, 17.05], [3.59, 2.71, 17.39], [4.9, 3.71, 17.48], [0.28, 0.21, 18.67], [1.59, 1.2, 18.76], [5.17, 3.9, 19.1], [4.95, 0.86, 19.43], [2.17, 4.52, 19.43], [3.28, 2.48, 19.83], [0.26, 4.72, 21.01], [2.98, 0.6, 21.46], [1.38, 2.68, 21.41], [4.37, 3.27, 21.74], [0.32, 0.23, 21.98], [1.63, 1.24, 22.15], [4.54, 3.52, 23.35], [-0.15, 4.56, 23.46], [1.79, 1.4, 23.74], [3.18, 4.16, 23.98], [4.88, 2.13, 24.12], [5.84, 0.07, 24.21], [2.47, 6.39, 7.19], [0.79, 7.97, 7.17], [5.15, 10.09, 7.16], [2.25, 10.76, 7.68], [4.18, 7.67, 7.83], [-0.48, 8.68, 7.9], [2.46, 10.91, 9.28], [2.15, 6.14, 9.41], [-0.23, 8.89, 9.51], [5.49, 5.79, 10.01], [2.71, 9.46, 10.0], [3.86, 7.44, 10.39], [0.81, 9.66, 11.56], [5.14, 11.29, 11.99], [1.93, 7.62, 11.99], [4.92, 8.24, 12.32], [2.51, 10.94, 12.66], [2.19, 6.18, 12.76], [5.18, 8.44, 13.94], [0.51, 9.43, 14.03], [2.45, 6.37, 14.38], [3.86, 9.08, 14.7], [5.44, 6.99, 14.7], [2.19, 10.7, 15.12], [3.55, 7.2, 16.3], [1.87, 8.82, 16.72], [0.29, 10.91, 16.72], [1.65, 5.77, 17.05], [5.22, 8.47, 17.39], [0.55, 9.46, 17.48], [1.91, 5.97, 18.67], [3.23, 6.96, 18.76], [0.81, 9.66, 19.1], [0.59, 6.61, 19.43], [3.81, 10.28, 19.43], [4.93, 8.23, 19.86], [1.92, 10.47, 21.04], [4.56, 6.33, 21.41], [3.13, 8.51, 21.48], [0.22, 8.82, 21.98], [1.91, 6.12, 22.02], [3.29, 7.02, 22.18], [0.38, 9.21, 23.56], [1.67, 10.22, 23.64], [3.51, 7.13, 23.77], [5.06, 10.02, 24.03], [0.62, 7.88, 24.59], [1.59, 5.75, 24.26], [4.1, 12.15, 7.19], [2.42, 13.73, 7.17], [0.8, 15.85, 7.16], [3.88, 16.52, 7.68], [-0.17, 13.43, 7.83], [1.15, 14.44, 7.9], [4.09, 16.66, 9.28], [3.78, 11.9, 9.41], [1.41, 14.64, 9.51], [1.14, 11.55, 10.01], [4.35, 15.21, 10.0], [-0.49, 13.2, 10.39], [2.44, 15.42, 11.56], [0.79, 17.05, 11.99], [3.56, 13.38, 11.99], [0.57, 14.0, 12.32], [4.14, 16.7, 12.66], [3.82, 11.93, 12.76], [0.83, 14.2, 13.94], [2.15, 15.19, 14.03], [4.08, 12.13, 14.38], [-0.49, 14.84, 14.7], [1.09, 12.75, 14.7], [3.82, 16.46, 15.12], [-0.81, 12.96, 16.3], [3.5, 14.58, 16.72], [1.93, 16.67, 16.72], [3.28, 11.53, 17.05], [0.87, 14.23, 17.39], [2.19, 15.22, 17.48], [3.55, 11.73, 18.67], [4.86, 12.72, 18.76], [2.45, 15.42, 19.1], [2.23, 12.37, 19.43], [-0.54, 16.04, 19.43], [0.54, 13.99, 19.85], [3.5, 16.23, 21.02], [0.21, 12.09, 21.41], [4.56, 14.16, 21.37], [1.33, 14.9, 22.05], [3.57, 11.74, 22.09], [4.88, 12.75, 22.14], [1.74, 15.0, 23.62], [3.12, 15.9, 23.61], [5.14, 12.99, 23.71], [0.56, 15.74, 24.6], [2.06, 13.53, 24.22], [3.36, 11.57, 24.43], [-0.11, 7.25, 48.1], [4.81, 5.01, 48.84], [3.49, 5.02, 46.58], [1.83, 7.11, 46.4], [0.32, 7.22, 44.23], [4.93, 4.97, 44.31], [3.49, 5.05, 42.09], [1.84, 7.13, 42.09], [0.36, 7.21, 39.9], [4.97, 4.97, 39.9], [3.49, 5.05, 37.72], [1.84, 7.13, 37.72], [0.36, 7.21, 35.53], [4.97, 4.97, 35.53], [3.49, 5.05, 33.34], [1.84, 7.13, 33.34], [0.39, 7.15, 31.11], [4.92, 4.96, 31.11], [3.57, 5.17, 28.8], [1.67, 7.1, 28.8], [-0.09, 7.55, 26.76], [4.97, 5.08, 26.59], [0.16, 2.93, 48.1], [5.08, 0.69, 48.84], [3.76, 0.7, 46.58], [2.1, 2.79, 46.4], [0.59, 2.9, 44.23], [5.2, 0.66, 44.31], [3.76, 0.73, 42.09], [2.11, 2.81, 42.09], [0.63, 2.89, 39.9], [5.24, 0.65, 39.9], [3.76, 0.73, 37.72], [2.11, 2.81, 37.72], [0.63, 2.89, 35.53], [5.24, 0.65, 35.53], [3.76, 0.73, 33.34], [2.11, 2.81, 33.34], [0.68, 2.93, 31.1], [5.25, 0.7, 31.17], [3.73, 0.7, 28.98], [2.2, 2.88, 28.93], [0.22, 2.89, 27.18], [5.43, 0.45, 27.0], [-0.65, 15.89, 48.1], [4.27, 13.64, 48.84], [2.94, 13.66, 46.58], [1.29, 15.75, 46.4], [-0.22, 15.86, 44.23], [4.39, 13.61, 44.31], [2.95, 13.69, 42.09], [1.3, 15.76, 42.09], [-0.18, 15.85, 39.9], [4.43, 13.61, 39.9], [2.95, 13.69, 37.72], [1.3, 15.76, 37.72], [-0.18, 15.85, 35.53], [4.43, 13.61, 35.53], [2.95, 13.69, 33.34], [1.3, 15.76, 33.34], [-0.2, 15.88, 31.15], [4.44, 13.62, 31.18], [3.04, 13.73, 28.95], [1.33, 15.71, 29.0], [-0.02, 15.54, 26.78], [4.29, 13.55, 26.69], [-0.38, 11.57, 48.1], [4.54, 9.32, 48.84], [3.22, 9.34, 46.58], [1.56, 11.43, 46.4], [0.05, 11.54, 44.23], [4.66, 9.29, 44.31], [3.22, 9.37, 42.09], [1.57, 11.45, 42.09], [0.09, 11.53, 39.9], [4.7, 9.29, 39.9], [3.22, 9.37, 37.72], [1.57, 11.45, 37.72], [0.09, 11.53, 35.53], [4.7, 9.29, 35.53], [3.22, 9.37, 33.34], [1.57, 11.45, 33.34], [0.06, 11.53, 31.2], [4.72, 9.25, 31.19], [3.1, 9.25, 29.13], [1.61, 11.48, 29.09], [-0.39, 11.49, 27.5], [4.18, 9.48, 26.79]], "relaxed_positions_A": [[0.83, 0.63, 7.19], [5.14, 2.22, 7.17], [3.52, 4.34, 7.16], [0.61, 5.0, 7.68], [2.55, 1.91, 7.83], [3.87, 2.92, 7.9], [0.82, 5.15, 9.28], [0.51, 0.39, 9.41], [4.13, 3.13, 9.51], [3.86, 0.03, 10.01], [1.08, 3.7, 10.0], [2.23, 1.68, 10.39], [5.16, 3.9, 11.56], [3.5, 5.53, 11.99], [0.29, 1.86, 11.99], [3.28, 2.48, 12.32], [0.87, 5.18, 12.66], [0.55, 0.42, 12.76], [3.55, 2.68, 13.94], [4.86, 3.67, 14.03], [0.81, 0.62, 14.38], [2.23, 3.33, 14.7], [3.81, 1.24, 14.7], [0.55, 4.94, 15.12], [1.91, 1.44, 16.3], [0.24, 3.06, 16.72], [4.64, 5.15, 16.72], [0.01, 0.01, 17.05], [3.59, 2.71, 17.39], [4.9, 3.71, 17.48], [0.28, 0.21, 18.67], [1.59, 1.2, 18.76], [5.17, 3.9, 19.1], [4.95, 0.86, 19.43], [2.17, 4.52, 19.43], [3.28, 2.48, 19.84], [0.26, 4.72, 21.02], [2.97, 0.6, 21.44], [1.39, 2.68, 21.41], [4.38, 3.27, 21.74], [0.31, 0.23, 21.97], [1.63, 1.24, 22.13], [4.55, 3.53, 23.35], [-0.14, 4.57, 23.45], [1.8, 1.39, 23.73], [3.19, 4.16, 23.97], [4.89, 2.14, 24.12], [5.86, 0.08, 24.2], [2.47, 6.39, 7.19], [0.79, 7.97, 7.17], [5.15, 10.09, 7.16], [2.25, 10.76, 7.68], [4.18, 7.67, 7.83], [-0.48, 8.68, 7.9], [2.46, 10.91, 9.28], [2.15, 6.14, 9.41], [-0.23, 8.89, 9.51], [5.49, 5.79, 10.01], [2.71, 9.46, 10.0], [3.86, 7.44, 10.39], [0.81, 9.66, 11.56], [5.14, 11.29, 11.99], [1.93, 7.62, 11.99], [4.92, 8.24, 12.32], [2.51, 10.94, 12.66], [2.19, 6.18, 12.76], [5.18, 8.44, 13.94], [0.51, 9.43, 14.03], [2.45, 6.37, 14.38], [3.86, 9.08, 14.7], [5.44, 6.99, 14.7], [2.19, 10.7, 15.12], [3.55, 7.2, 16.3], [1.87, 8.82, 16.72], [0.29, 10.91, 16.72], [1.65, 5.77, 17.05], [5.22, 8.47, 17.39], [0.55, 9.46, 17.48], [1.91, 5.97, 18.67], [3.23, 6.96, 18.76], [0.81, 9.66, 19.1], [0.59, 6.61, 19.43], [3.81, 10.28, 19.43], [4.94, 8.23, 19.88], [1.91, 10.46, 21.04], [4.56, 6.34, 21.4], [3.13, 8.51, 21.48], [0.22, 8.82, 21.97], [1.91, 6.12, 22.02], [3.29, 7.03, 22.17], [0.39, 9.21, 23.55], [1.67, 10.23, 23.63], [3.51, 7.13, 23.76], [5.07, 10.01, 24.04], [0.63, 7.88, 24.58], [1.6, 5.76, 24.26], [4.1, 12.15, 7.19], [2.42, 13.73, 7.17], [0.8, 15.85, 7.16], [3.88, 16.52, 7.68], [-0.17, 13.43, 7.83], [1.15, 14.44, 7.9], [4.09, 16.66, 9.28], [3.78, 11.9, 9.41], [1.41, 14.64, 9.51], [1.14, 11.55, 10.01], [4.35, 15.21, 10.0], [-0.49, 13.2, 10.39], [2.44, 15.42, 11.56], [0.79, 17.05, 11.99], [3.56, 13.38, 11.99], [0.57, 14.0, 12.32], [4.14, 16.7, 12.66], [3.82, 11.93, 12.76], [0.83, 14.2, 13.94], [2.15, 15.19, 14.03], [4.08, 12.13, 14.38], [-0.49, 14.84, 14.7], [1.09, 12.75, 14.7], [3.82, 16.46, 15.12], [-0.81, 12.96, 16.3], [3.5, 14.58, 16.72], [1.93, 16.67, 16.72], [3.28, 11.53, 17.05], [0.87, 14.23, 17.39], [2.19, 15.22, 17.48], [3.55, 11.73, 18.67], [4.86, 12.72, 18.76], [2.45, 15.42, 19.1], [2.23, 12.37, 19.43], [-0.54, 16.04, 19.43], [0.55, 14.0, 19.86], [3.49, 16.23, 21.03], [0.22, 12.1, 21.39], [4.57, 14.17, 21.35], [1.34, 14.91, 22.03], [3.57, 11.74, 22.08], [4.88, 12.75, 22.12], [1.75, 15.01, 23.61], [3.13, 15.91, 23.6], [5.14, 12.99, 23.7], [0.57, 15.75, 24.58], [2.07, 13.54, 24.2], [3.37, 11.58, 24.4], [-0.12, 7.25, 48.11], [4.8, 5.01, 48.84], [3.48, 5.03, 46.58], [1.83, 7.11, 46.41], [0.32, 7.22, 44.23], [4.93, 4.98, 44.32], [3.49, 5.05, 42.1], [1.84, 7.13, 42.1], [0.36, 7.21, 39.91], [4.97, 4.97, 39.91], [3.49, 5.05, 37.72], [1.84, 7.13, 37.72], [0.36, 7.21, 35.53], [4.97, 4.97, 35.53], [3.49, 5.05, 33.35], [1.84, 7.13, 33.35], [0.39, 7.14, 31.13], [4.93, 4.96, 31.12], [3.57, 5.17, 28.82], [1.67, 7.09, 28.8], [-0.12, 7.55, 26.76], [4.95, 5.07, 26.58], [0.15, 2.93, 48.11], [5.07, 0.69, 48.84], [3.75, 0.71, 46.58], [2.1, 2.79, 46.41], [0.59, 2.9, 44.23], [5.2, 0.66, 44.32], [3.76, 0.73, 42.1], [2.11, 2.81, 42.1], [0.63, 2.89, 39.91], [5.24, 0.65, 39.91], [3.76, 0.73, 37.72], [2.11, 2.81, 37.72], [0.63, 2.89, 35.53], [5.24, 0.65, 35.53], [3.76, 0.73, 33.35], [2.11, 2.81, 33.35], [0.68, 2.93, 31.12], [5.26, 0.7, 31.17], [3.74, 0.7, 28.99], [2.21, 2.88, 28.93], [0.23, 2.9, 27.18], [5.43, 0.46, 26.99], [-0.66, 15.89, 48.11], [4.26, 13.65, 48.84], [2.94, 13.66, 46.58], [1.29, 15.75, 46.41], [-0.22, 15.86, 44.23], [4.38, 13.61, 44.32], [2.95, 13.69, 42.1], [1.3, 15.77, 42.1], [-0.18, 15.85, 39.91], [4.43, 13.61, 39.91], [2.95, 13.69, 37.72], [1.3, 15.77, 37.72], [-0.18, 15.85, 35.53], [4.43, 13.61, 35.53], [2.95, 13.69, 33.35], [1.3, 15.77, 33.35], [-0.2, 15.88, 31.16], [4.44, 13.62, 31.19], [3.05, 13.71, 28.95], [1.35, 15.7, 29.01], [-0.02, 15.56, 26.8], [4.31, 13.55, 26.68], [-0.39, 11.57, 48.11], [4.53, 9.33, 48.84], [3.21, 9.34, 46.58], [1.56, 11.43, 46.41], [0.05, 11.54, 44.23], [4.66, 9.29, 44.32], [3.22, 9.37, 42.1], [1.57, 11.45, 42.1], [0.09, 11.53, 39.91], [4.7, 9.29, 39.91], [3.22, 9.37, 37.72], [1.57, 11.45, 37.72], [0.09, 11.53, 35.53], [4.7, 9.29, 35.53], [3.22, 9.37, 33.35], [1.57, 11.45, 33.35], [0.03, 11.53, 31.24], [4.72, 9.24, 31.19], [3.09, 9.25, 29.13], [1.6, 11.47, 29.13], [-0.36, 11.49, 27.5], [4.18, 9.49, 26.78]], "largest_force_eV_per_A": 0.065}, "run_times": ["structure search with the learned potential PET-MAD and D3 (232 atoms): 669 s on 16 vCPUs (AMD EPYC).", "r²SCAN+rVV10 potentials and edges of a bulk crystal in our DFT code, 2 runs (2 to 12 atoms): 6 s each on 16 vCPUs (Intel Xeon).", "HSE06 band edges of a bulk crystal in our DFT code, 2 runs (2 to 12 atoms): 11 s each on 16 vCPUs (Intel Xeon).", "r²SCAN+rVV10 relaxation of a slab in our DFT code, 5 runs (88 to 232 atoms): 180 to 1,819 s each on 16 vCPUs (AMD EPYC).", "r²SCAN+rVV10 single point of a slab in our DFT code, 5 runs (88 to 232 atoms): 104 to 969 s each on 16 vCPUs (AMD EPYC, Intel Xeon)."]}